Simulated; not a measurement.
{"formula": "Ni4Au2Sn7", "space_group": "C2/m", "property": "plasma frequency and Fermi velocity", "method": {"name": "r²SCAN", "program": "The DFT code and BoltzTraP2 26.3.1", "known_error": "In our tests on 28 metals, its plasma frequencies missed the measured ones by 13% in the median and were mostly too high, most of all in the magnets Fe and FeSn, at 1.7 and 2.6 times the measured."}, "notes": ["BoltzTraP2 interpolated the bands from 5096 irreducible k-points. The sums over the Fermi surface are at 300 K, without spin–orbit coupling. The plasma frequency is Drude's, unscreened. All electrons are taken to have one mean free path λ, which isn't calculated. Correlations that make electrons heavier are left out."], "values": {"plasma_frequency_eV": 4.79, "rms_fermi_velocity_1e5_m_per_s": 7.0, "resistivity_times_mean_free_path_1e-16_ohm_m2": 15.9, "lowest_plasma_frequency_eV": 3.18, "highest_plasma_frequency_eV": 5.96, "resistivity_times_mean_free_path_along_best_axis_1e-16_ohm_m2": 10.8, "resistivity_times_mean_free_path_along_worst_axis_1e-16_ohm_m2": 33.3}, "structure": {"cell": {"a": 14.487, "b": 4.191, "c": 9.05, "beta": 114.07}, "sites": [["Ni", "4i", 0.1642, 0, 0.6041], ["Ni", "4i", 0.4922, 0, 0.1624], ["Au", "4i", 0.3298, 0, 0.8865], ["Sn", "2a", 0, 0, 0], ["Sn", "4i", 0.0047, 0, 0.6657], ["Sn", "4i", 0.3155, 0, 0.1932], ["Sn", "4i", 0.337, 0, 0.5739]], "relaxed_in": "r²SCAN", "starting_structure": "a guess, made by putting other elements into another crystal's structure, and relaxing or resizing it with learned potentials"}, "ground_state": {"method": "r²SCAN", "program": "dft", "energy_above_hull_meV_per_atom": 27, "magnetic_order": "none"}, "notes_on_the_results": {"notes": ["The plasma frequency is 5.96 eV along b, 4.82 along [10−1] and 3.18 at 25° from the normal to the ab plane, with a root mean square of 4.79. On their own k-mesh, these sums have 0.35 states per eV and atom at the Fermi level.", "The resistivity times λ is 10.8 × 10⁻¹⁶ Ω m² along b, 15.0 at 3° from [10−1] and 33.3 at 22° from the normal to the ab plane, with a harmonic mean of 15.9."]}, "run_times": {"this_property": ["r²SCAN single point with band energies, 14 runs (13 atoms, 200 k-points): from 19 s (bands at 104 k-points) to 58 s (bands at 1,019 k-points) on 16 vCPUs, summing to 9.5 min.", "BoltzTraP2, band interpolation and Boltzmann transport, 4 runs (13 atoms, 8 bands): from 5 s (104 irreducible k-points) to 17 s (1,796 irreducible k-points) on 4 vCPUs (Intel Xeon), summing to 35 s.", "BoltzTraP2, band interpolation and Boltzmann transport (13 atoms, 8 bands, 5,096 irreducible k-points): 2.3 min on 32 vCPUs (AMD EPYC).", "Together these used 3.8 vCPU-hours."]}}